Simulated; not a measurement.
{"series": "Wet etching by HF₂⁻, with 3 further water molecules: SiH₂(OH) bound to a substituted Si", "what_changes": "the group that leaves", "about": "These values are gathered from the members' own records, and the series may have further members that aren't given here. A pair of members is compared in the methods that have both. The methods disagree on it if two put it in opposite orders, each by more than any stated margin, and it's otherwise too close to tell if one is within that margin. Signs are counted likewise. A percentage is null where the mean size is within the margin. Agreement between methods doesn't show that they're right.", "quantities": [{"quantity": "the free-energy barrier at 25 °C, in kJ/mol, as the largest rise from the separate reactants, their complex or an intermediate", "methods_and_checks": ["Each cluster is a free molecule, whose name gives the bond that breaks after a dash, or as atoms 1 and 2 of its SMILES, and one step's rate isn't a film's etch rate. The functionals' values are def2-TZVPD single points by PySCF 2.15.1, in SMD water unless another continuum is named, on B3LYP-D4's structures, which a learned potential proposed, and with B3LYP-D4's vibrations. Any CCSD(T) is Psi4 1.11's DLPNO, with MP2's correction to the basis limit and ωB97M-V's solvation. The separate reactants are the cluster alone, and the etchant with its waters, each at 1 mol/L but for water, which is pure. Every method's barrier is along the path whose top is the lowest found by ωB97M-V, though it may start from a minimum beside that path, and every method's highest free energy is on that same path, which needn't be the lowest by the other methods. These calculations missed their check against measurements. ωB97M-V's barriers are 13 kJ/mol (17%) off on average for molecules in water, and order 49 of 53 clearly different pairs rightly, but its differences are about as far off as the measured ones are large. Against films' etch rates it's 27 kJ/mol (30%) off for Si, Ge and their compounds, and 44 (54%) too low for metals' oxides. It orders only 24 of 35 clear pairs of films rightly, and wrongly makes nitride faster than silica in dilute HF, and Ge slower than Si in H₂O₂."], "members": [{"member": "SiH₂(OH)–SiH₃", "note": "Associative.", "ωB97M-V": 69.8, "PBE0-D3(BJ)": 70.0, "r²SCAN-D4": 62.4, "LC-ωPBE-D3(BJ)": 90.7, "CCSD(T)": 83.1, "ωB97M-V in C-PCM": 63.4}, {"member": "SiH₂(OH)–SiH₂OH", "note": "Associative.", "ωB97M-V": 77.4, "PBE0-D3(BJ)": 75.1, "r²SCAN-D4": 69.1, "LC-ωPBE-D3(BJ)": 98.0, "CCSD(T)": 92.4, "ωB97M-V in C-PCM": 67.4}, {"member": "SiH₂(OH)–Si(OH)₃", "note": "Associative.", "ωB97M-V": 82.7, "r²SCAN-D4": 96.5, "LC-ωPBE-D3(BJ)": 119.2, "CCSD(T)": 102.2, "ωB97M-V in C-PCM": 77.2}, {"member": "SiH₂(OH)–SiF₃", "note": "Associative.", "ωB97M-V": 31.8, "PBE0-D3(BJ)": 34.9, "r²SCAN-D4": 30.9, "LC-ωPBE-D3(BJ)": 51.6, "CCSD(T)": 48.2, "ωB97M-V in C-PCM": 25.4}, {"member": "SiH₂(OH)–SiH₂CH₃", "note": "Associative.", "ωB97M-V": 99.3, "PBE0-D3(BJ)": 99.0, "r²SCAN-D4": 90.5, "LC-ωPBE-D3(BJ)": 120.2, "CCSD(T)": 112.1, "ωB97M-V in C-PCM": 93.3}, {"member": "SiH₂(OH)–SiH₂BH₃⁻", "note": "Associative. Its record lists a doubt.", "ωB97M-V": 142.8, "PBE0-D3(BJ)": 135.8, "r²SCAN-D4": 121.5, "LC-ωPBE-D3(BJ)": 155.1, "CCSD(T)": 155.5, "ωB97M-V in C-PCM": 146.0}, {"member": "SiH₂(OH)–SiH₂PH₂", "note": "Associative.", "ωB97M-V": 76.6, "PBE0-D3(BJ)": 75.1, "r²SCAN-D4": 71.8, "LC-ωPBE-D3(BJ)": 97.8, "CCSD(T)": 88.5, "ωB97M-V in C-PCM": 67.5}]}, {"quantity": "the path's highest free energy above the separate reactants at 25 °C, in kJ/mol", "methods_and_checks": ["Each cluster is a free molecule, whose name gives the bond that breaks after a dash, or as atoms 1 and 2 of its SMILES, and one step's rate isn't a film's etch rate. The functionals' values are def2-TZVPD single points by PySCF 2.15.1, in SMD water unless another continuum is named, on B3LYP-D4's structures, which a learned potential proposed, and with B3LYP-D4's vibrations. Any CCSD(T) is Psi4 1.11's DLPNO, with MP2's correction to the basis limit and ωB97M-V's solvation. The separate reactants are the cluster alone, and the etchant with its waters, each at 1 mol/L but for water, which is pure. Every method's barrier is along the path whose top is the lowest found by ωB97M-V, though it may start from a minimum beside that path, and every method's highest free energy is on that same path, which needn't be the lowest by the other methods. These calculations missed their check against measurements. ωB97M-V's barriers are 13 kJ/mol (17%) off on average for molecules in water, and order 49 of 53 clearly different pairs rightly, but its differences are about as far off as the measured ones are large. Against films' etch rates it's 27 kJ/mol (30%) off for Si, Ge and their compounds, and 44 (54%) too low for metals' oxides. It orders only 24 of 35 clear pairs of films rightly, and wrongly makes nitride faster than silica in dilute HF, and Ge slower than Si in H₂O₂."], "members": [{"member": "SiH₂(OH)–SiH₃", "ωB97M-V": 69.8, "PBE0-D3(BJ)": 70.0, "r²SCAN-D4": 62.4, "LC-ωPBE-D3(BJ)": 90.7, "CCSD(T)": 83.1, "ωB97M-V in C-PCM": 63.4}, {"member": "SiH₂(OH)–SiH₂OH", "ωB97M-V": 77.4, "PBE0-D3(BJ)": 75.1, "r²SCAN-D4": 69.1, "LC-ωPBE-D3(BJ)": 98.0, "CCSD(T)": 92.4, "ωB97M-V in C-PCM": 67.4}, {"member": "SiH₂(OH)–Si(OH)₃", "ωB97M-V": 82.7, "r²SCAN-D4": 93.6, "LC-ωPBE-D3(BJ)": 119.2, "CCSD(T)": 102.2, "ωB97M-V in C-PCM": 77.2}, {"member": "SiH₂(OH)–SiF₃", "ωB97M-V": 31.8, "PBE0-D3(BJ)": 34.9, "r²SCAN-D4": 30.9, "LC-ωPBE-D3(BJ)": 51.6, "CCSD(T)": 48.2, "ωB97M-V in C-PCM": 25.1}, {"member": "SiH₂(OH)–SiH₂CH₃", "ωB97M-V": 99.3, "PBE0-D3(BJ)": 99.0, "r²SCAN-D4": 90.5, "LC-ωPBE-D3(BJ)": 120.2, "CCSD(T)": 112.1, "ωB97M-V in C-PCM": 93.3}, {"member": "SiH₂(OH)–SiH₂BH₃⁻", "ωB97M-V": 142.8, "PBE0-D3(BJ)": 135.8, "r²SCAN-D4": 121.5, "LC-ωPBE-D3(BJ)": 155.1, "CCSD(T)": 155.5, "ωB97M-V in C-PCM": 146.0}, {"member": "SiH₂(OH)–SiH₂PH₂", "ωB97M-V": 76.6, "PBE0-D3(BJ)": 75.1, "r²SCAN-D4": 71.8, "LC-ωPBE-D3(BJ)": 97.8, "CCSD(T)": 88.5, "ωB97M-V in C-PCM": 67.5}]}]}